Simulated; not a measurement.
{"material": "P6/mmm TaB₂(10-11) on Fm-3m CaF₂(110)", "family": "metals on semiconductors and insulators", "design": {"substrate": "CaF2", "film": "TaB2", "fit": 1}, "method": "One abrupt interface between two stoichiometric slabs in vacuum, at 0 K, with the film strained to the substrate. Indices are on the axes of each space group's standard setting. Each crystal was relaxed beforehand in r²SCAN+rVV10 in VASP. The learned potential PET-MAD ranked its faces and endings, and with D3 chose the arrangement, and but for magnetic metals and some other magnets set the film's thinning and inner displacements and each slab's far face, which DFT holds as they are. r²SCAN+rVV10 in our DFT code (PAW, 480 eV, dipole correction) relaxed up to 6 Å on each side of the interface, and the same atoms of each slab alone, for up to three pairs of endings. The values are those of the pair with the highest work of separation less the cost of its two cuts, which is the potential's less what the bare slabs gain in DFT. Band edges are those of the unstrained bulk crystals in HSE06, plus any spin–orbit shift from r²SCAN in VASP, lined up by the atoms' potentials in each slab's middle, and followed to the interface along any field there.", "check_against_measurements": {"summary": "The barriers were compared with published measurements on 249 pairs, whatever face was measured and with a pair's two barriers related by its measured gap, and were 0.45 eV off for electrons and 0.53 for holes (root mean square), with the largest misses on wide gaps. Their differences between two substrates under one metal beat predicting none, though for electrons only narrowly without the gaps of over 5 eV, but those between two metals on one substrate didn't: they were 0.44 eV off against 0.38, though 70% of those measured at 0.2 eV or more had the right sign. The works were compared with those of 62 pairs, mostly from liquid drops on ceramics or glass and then raised by 28% (the median by which the solid metals' calculated surface energies exceed their liquids' measured surface tensions), and were 0.76 J/m² too high on average, most of all on nitrides, SiC and diamond, and their differences were worse than predicting none (1.04 against 0.54 J/m²). The dipole is unchecked. Where two metals' barriers were calculated to differ by 0.65 eV or more, the measured difference was typically a third of that, so a ranking of metals is the calculation's, and may not hold in real contacts. The 25 electron barriers that were calculated at 0.6 eV or less, with 1.5 eV or more for holes, were 0.5 eV too low on average. About a fifth of the library was added after this comparison: most of its magnets, ordered alloys and semimetals, every crystal of over 24 atoms, and those with Pr, Nd or a noble gas. Eleven electron barriers with those metals, seven of them Cr's, were then 0.77 eV off, or 0.43 without Cr on BN, which was 2.2 eV too low. Three more were stopped unfinished.", "properties": {"electron barrier": {"bar": "missed, with an error in a change of substrate of 0.63 eV, against a bar of 0.40 and 1.31 for predicting no change", "least_change_taken_as_resolved": "0.65 eV"}, "hole barrier": {"bar": "missed, with an error in a change of substrate of 0.80 eV, against a bar of 0.40 and 1.71 for predicting no change", "least_change_taken_as_resolved": "0.8 eV"}}, "failed": {"a barrier's change between two metals on one substrate": "an error of 0.44 eV, against a bar of 0.40 and 0.38 for predicting no change", "work of separation": "an error in a change of 1.04 J/m², against a bar of 0.45 and 0.54 for predicting no change"}}, "known_limit": "Against measurements of liquid metals on crystals with a gap, this method's works of separation did worse than predicting no change. They are those of ideal, clean faces, and can be many times the measured ones, above all on diamond, SiC and nitrides. Our DFT code often warns that a k-mesh, which is shifted off Γ, lacks the crystal's symmetry. For 107 bulk crystals with that warning, the HSE06 gaps were within 0.1 eV of VASP's. Its effect on the slabs is untested.", "warnings": ["Nothing tests how far the two crystals would react in time, or whether this interface could be grown. Other faces, endings or oxygen contents can give very different values."], "caution": "Some of these results are doubtful; see the notes after them.", "substrate": {"formula": "CaF2", "space_group": "Fm-3m", "lattice_lengths_A": [5.427, 5.427, 5.427], "face": "(110)", "cells_in_the_ending": 1, "outer_planes_before_relaxing": "CaF₂, CaF₂ at 1.9 Å", "on_the_relaxed_bare_face": "each element's outermost atom lies at a depth of 0.0 Å for F and 0.2 Å for Ca", "hse06_gap_eV": 9.49, "r2scan_rvv10_gap_without_spin_orbit_coupling_eV": 7.94, "spin_orbit_coupling_included": false, "bare_ionisation_energy_eV": 8.78, "bare_electron_affinity_eV": -0.71}, "film": {"formula": "TaB2", "space_group": "P6/mmm", "lattice_lengths_A": [3.082, 3.082, 3.31], "face": "(10-11)", "cells_in_the_ending": 1, "outer_planes_before_relaxing": "B, Ta at 0.3 Å, B at 0.7 Å, B at 2.1 Å", "on_the_relaxed_bare_face": "each element's outermost atom lies at a depth of 0.0 Å for B and 0.4 Å for Ta", "note": "The lattice lengths are the unstrained crystal's, and the bare levels the strained film's.", "bare_work_function_eV": 4.55}, "fit": "6 cells of TaB₂(10-11) on 4 of CaF₂(110), with [1-210] along [1-1-1], in 83.3 Å² and 228 atoms; the film is strained by +4.2% and +1.7% in the plane and −0.7% along its normal", "values": {"electron_barrier_eV": 3.03, "hole_barrier_eV": 6.46, "work_of_separation_J_per_m2": 0.7, "shortest_distance_across_A": 2.14, "interface_dipole_eV": 2.23}, "standard_errors": {}, "definitions": {"electron_barrier_eV": "The substrate's conduction edge less the Fermi level.", "hole_barrier_eV": "The Fermi level less the substrate's valence edge.", "work_of_separation_J_per_m2": "The energy to part the interface into two relaxed slabs, with the film still strained.", "shortest_distance_across_A": "The shortest distance between an atom of the substrate and one of the film.", "interface_dipole_eV": "How far joining raises the film's levels against the substrate's, from where a common vacuum level puts them."}, "search": ["the learned potential PET-MAD, with D3's dispersion, relaxed 32 placings, and has a work of separation of 0.97 J/m² for this one", "CaF₂ ends, before relaxing and in one cell of its face, in CaF₂, CaF₂ at 1.9 Å", "TaB₂ ends, before relaxing and in one cell of its face, in B, Ta at 0.3 Å, B at 0.7 Å, B at 2.1 Å"], "other_endings": [], "bonding": "shortest distance across 2.14 Å (Ta–F, the film's atom first); contacts within 1.17 times their covalent radii and 0.7 Å of both atoms' shortest: Ta–F 4.8 per nm² at 2.14–2.32 Å, B–Ca 4.8 per nm² at 2.65–3.03 Å, Ta–Ca 1.2 per nm² at 3.11 Å", "structure": {"cell_A": [[7.675, 5.427, 0.0], [-7.675, 5.427, 0.0], [0.0, 0.0, 44.8]], "symbols": "Ca F F Ca F F Ca F F Ca F F Ca F F Ca F F Ca F F Ca F F Ca F F Ca F F Ca F F Ca F F Ca F F Ca F F Ca F F Ca F F Ca F F Ca F F Ca F F Ca F F Ca F F Ca F F Ca F F Ca F F Ca F F Ca F F Ca F F Ca F F Ca F F Ca F F Ca F F Ca F F Ca F F Ca F F Ca F F Ca F F Ca F F Ca F F Ca F F Ca F F B Ta B B Ta B B Ta B B Ta B B Ta B B Ta B B Ta B B Ta B B Ta B B Ta B B Ta B B Ta B B Ta B B Ta B B Ta B B Ta B B Ta B B Ta B B Ta B B Ta B B Ta B B Ta B B Ta B B Ta B B Ta B B Ta B B Ta B B Ta B B Ta B B Ta B B Ta B B Ta B B Ta B B Ta B B Ta B B Ta B", "substrate_atoms": 120, "positions_from_the_learned_potential_A": [[-1.92, 8.14, 7.21], [3.84, 4.0, 7.04], [-3.83, 6.85, 7.03], [-3.84, 5.43, 8.89], [-1.92, 6.78, 8.99], [5.76, 4.08, 8.99], [-1.92, 8.14, 10.91], [3.84, 4.07, 10.87], [-3.84, 6.78, 10.87], [-3.84, 5.43, 12.8], [-1.92, 6.78, 12.8], [5.76, 4.07, 12.8], [-1.92, 8.14, 14.72], [3.84, 4.07, 14.72], [-3.84, 6.78, 14.72], [-3.84, 5.43, 16.64], [-1.92, 6.78, 16.64], [5.76, 4.07, 16.64], [-1.92, 8.14, 18.56], [3.84, 4.07, 18.56], [-3.84, 6.78, 18.56], [-3.84, 5.43, 20.43], [-1.91, 6.81, 20.46], [5.75, 4.13, 20.51], [-1.87, 8.24, 22.31], [3.65, 4.02, 22.38], [-3.63, 6.83, 22.46], [-3.6, 5.57, 24.29], [-1.63, 6.86, 25.02], [5.68, 4.14, 24.07], [1.92, 2.71, 7.21], [0.0, 4.0, 7.04], [0.0, 1.43, 7.03], [-7.67, 5.43, 8.89], [-5.75, 6.78, 8.99], [1.92, 4.08, 8.99], [1.92, 2.71, 10.91], [0.0, 4.07, 10.87], [0.0, 1.35, 10.87], [0.0, 0.0, 12.8], [1.92, 1.36, 12.8], [1.92, 4.07, 12.8], [1.92, 2.71, 14.72], [-0.0, 4.07, 14.72], [0.0, 1.36, 14.72], [-0.0, 0.0, 16.64], [-5.76, 6.78, 16.64], [1.92, 4.07, 16.64], [1.92, 2.71, 18.56], [-0.0, 4.07, 18.56], [-0.0, 1.36, 18.56], [7.66, 5.43, 20.45], [-5.77, 6.73, 20.58], [1.9, 4.02, 20.47], [1.9, 2.55, 22.43], [0.22, 4.05, 22.5], [-0.23, 1.37, 22.62], [7.54, 5.35, 24.43], [-5.72, 6.26, 23.98], [2.08, 4.09, 25.01], [1.92, 8.14, 7.21], [0.0, 9.43, 7.04], [0.0, 6.85, 7.03], [0.0, 5.43, 8.89], [1.92, 6.78, 8.99], [-5.75, 4.08, 8.99], [1.92, 8.14, 10.91], [0.0, 9.5, 10.87], [0.0, 6.78, 10.87], [-0.0, 5.43, 12.8], [1.92, 6.78, 12.8], [-5.76, 4.07, 12.8], [1.92, 8.14, 14.72], [-0.0, 9.5, 14.72], [-0.0, 6.78, 14.72], [0.0, 5.43, 16.64], [1.92, 6.78, 16.64], [-5.76, 4.07, 16.64], [1.92, 8.14, 18.56], [-0.0, 9.5, 18.56], [-0.0, 6.78, 18.56], [0.02, 5.42, 20.45], [1.91, 6.76, 20.56], [1.94, 9.48, 20.49], [1.89, 8.11, 22.4], [0.11, 9.53, 22.44], [-0.16, 6.77, 22.46], [0.09, 5.44, 24.33], [1.95, 6.57, 24.0], [1.07, 8.94, 25.08], [-1.92, 2.71, 7.21], [-3.83, 4.0, 7.04], [3.84, 6.85, 7.03], [3.84, 5.43, 8.89], [5.76, 6.78, 8.99], [-1.92, 4.08, 8.99], [-1.92, 2.71, 10.91], [-3.84, 4.07, 10.87], [3.84, 6.78, 10.87], [3.84, 5.43, 12.8], [-1.92, 1.36, 12.8], [-1.92, 4.07, 12.8], [-1.92, 2.71, 14.72], [-3.84, 4.07, 14.72], [3.84, 6.78, 14.72], [3.84, 5.43, 16.64], [5.76, 6.78, 16.64], [-1.92, 4.07, 16.64], [-1.92, 2.71, 18.56], [-3.84, 4.07, 18.56], [3.84, 6.78, 18.56], [3.82, 5.43, 20.43], [-1.89, 1.41, 20.48], [-1.92, 4.12, 20.57], [-1.93, 2.81, 22.38], [-3.99, 4.1, 22.57], [4.0, 6.79, 22.42], [3.78, 5.34, 24.18], [5.42, 6.51, 25.11], [-1.83, 4.25, 24.11], [-0.47, 5.56, 37.77], [-2.82, 6.16, 37.39], [-1.37, 4.11, 37.45], [-0.7, 3.16, 35.77], [-0.51, 5.61, 35.41], [0.93, 3.57, 35.09], [-2.22, 5.31, 33.71], [-0.77, 3.26, 33.37], [-0.61, 5.75, 33.02], [0.07, 4.8, 31.65], [-2.33, 5.48, 31.31], [-0.89, 3.43, 30.97], [-1.48, 6.99, 29.56], [-0.02, 4.94, 29.27], [-2.4, 5.6, 28.91], [-1.76, 4.65, 27.35], [-1.61, 7.1, 27.16], [-0.1, 4.99, 26.97], [3.36, 2.85, 37.77], [1.02, 3.45, 37.39], [-5.2, 6.82, 37.45], [-4.53, 5.87, 35.77], [3.33, 2.89, 35.41], [-2.9, 6.28, 35.09], [1.62, 2.6, 33.71], [-4.61, 5.98, 33.37], [3.23, 3.03, 33.02], [-3.77, 7.51, 31.65], [1.5, 2.77, 31.3], [-4.72, 6.14, 30.97], [2.36, 4.28, 29.56], [-3.86, 7.66, 29.27], [1.43, 2.88, 28.9], [2.09, 1.93, 27.35], [2.25, 4.37, 27.18], [-3.94, 7.7, 26.92], [-3.03, 3.75, 37.77], [-5.38, 4.35, 37.39], [3.75, 7.73, 37.45], [4.42, 6.78, 35.77], [-3.07, 3.8, 35.41], [-1.62, 1.76, 35.09], [-4.78, 3.5, 33.71], [4.35, 6.88, 33.37], [-3.17, 3.94, 33.02], [-2.49, 2.99, 31.65], [-4.9, 3.66, 31.31], [4.23, 7.04, 30.96], [-4.04, 5.17, 29.6], [-2.61, 3.13, 29.29], [-5.0, 3.76, 28.9], [3.36, 8.27, 27.31], [-4.14, 5.3, 27.37], [-2.68, 3.27, 26.96], [0.81, 1.04, 37.77], [-1.54, 1.64, 37.39], [-0.09, 10.44, 37.45], [0.58, 9.49, 35.77], [0.77, 1.08, 35.41], [-5.46, 4.47, 35.09], [-0.94, 0.79, 33.71], [0.51, 9.59, 33.37], [0.67, 1.22, 33.02], [-6.33, 5.7, 31.65], [-1.06, 0.95, 31.31], [0.4, 9.75, 30.96], [-0.21, 2.46, 29.59], [-6.45, 5.83, 29.27], [-1.14, 1.06, 28.9], [7.22, 5.55, 27.35], [-0.3, 2.59, 27.33], [-6.5, 5.96, 26.94], [2.08, 7.37, 37.77], [-0.26, 7.97, 37.39], [1.19, 5.92, 37.45], [1.86, 4.97, 35.77], [2.05, 7.42, 35.41], [3.49, 5.38, 35.09], [0.34, 7.12, 33.71], [1.79, 5.07, 33.37], [1.95, 7.56, 33.02], [2.62, 6.6, 31.65], [0.22, 7.28, 31.29], [1.68, 5.23, 30.96], [1.07, 8.79, 29.56], [2.53, 6.72, 29.25], [0.14, 7.4, 28.84], [0.82, 6.45, 27.32], [1.0, 8.94, 27.15], [2.49, 6.81, 26.9], [5.92, 4.65, 37.77], [3.58, 5.26, 37.39], [-2.65, 8.63, 37.45], [-1.98, 7.68, 35.77], [5.89, 4.7, 35.41], [-0.35, 8.09, 35.09], [4.18, 4.41, 33.71], [-2.05, 7.78, 33.37], [5.79, 4.84, 33.02], [-1.21, 9.32, 31.65], [4.06, 4.57, 31.29], [-2.16, 7.95, 30.96], [4.91, 6.08, 29.57], [-1.31, 9.45, 29.25], [3.98, 4.69, 28.85], [4.65, 3.74, 27.28], [4.87, 6.27, 27.2], [-1.37, 9.55, 26.93]], "relaxed_positions_A": [[-1.92, 8.14, 7.21], [3.84, 4.0, 7.04], [-3.83, 6.85, 7.03], [-3.84, 5.43, 8.89], [-1.92, 6.78, 8.99], [5.76, 4.08, 8.99], [-1.92, 8.14, 10.91], [3.84, 4.07, 10.87], [-3.84, 6.78, 10.87], [-3.84, 5.43, 12.8], [-1.92, 6.78, 12.8], [5.76, 4.07, 12.8], [-1.92, 8.14, 14.72], [3.84, 4.07, 14.72], [-3.84, 6.78, 14.72], [-3.84, 5.43, 16.64], [-1.92, 6.78, 16.64], [5.76, 4.07, 16.64], [-1.92, 8.14, 18.56], [3.84, 4.07, 18.56], [-3.84, 6.78, 18.56], [-3.84, 5.43, 20.48], [-1.92, 6.79, 20.41], [5.75, 4.1, 20.48], [-1.86, 8.2, 22.31], [3.65, 3.99, 22.31], [-3.63, 6.81, 22.4], [-3.59, 5.56, 24.25], [-1.66, 6.86, 24.86], [5.69, 4.19, 23.94], [1.92, 2.71, 7.21], [0.0, 4.0, 7.04], [0.0, 1.43, 7.03], [-7.67, 5.43, 8.89], [-5.75, 6.78, 8.99], [1.92, 4.08, 8.99], [1.92, 2.71, 10.91], [0.0, 4.07, 10.87], [0.0, 1.35, 10.87], [0.0, 0.0, 12.8], [1.92, 1.36, 12.8], [1.92, 4.07, 12.8], [1.92, 2.71, 14.72], [0.0, 4.07, 14.72], [0.0, 1.36, 14.72], [0.0, 0.0, 16.64], [-5.76, 6.78, 16.64], [1.92, 4.07, 16.64], [1.92, 2.71, 18.56], [0.0, 4.07, 18.56], [0.0, 1.36, 18.56], [7.67, 5.44, 20.49], [-5.77, 6.77, 20.55], [1.9, 4.06, 20.4], [1.9, 2.55, 22.48], [0.2, 4.04, 22.42], [-0.22, 1.35, 22.54], [7.55, 5.33, 24.38], [-5.72, 6.17, 23.83], [2.03, 4.04, 24.86], [1.92, 8.14, 7.21], [0.0, 9.43, 7.04], [0.0, 6.85, 7.03], [0.0, 5.43, 8.89], [1.92, 6.78, 8.99], [-5.75, 4.08, 8.99], [1.92, 8.14, 10.91], [0.0, 9.5, 10.87], [0.0, 6.78, 10.87], [0.0, 5.43, 12.8], [1.92, 6.78, 12.8], [-5.76, 4.07, 12.8], [1.92, 8.14, 14.72], [0.0, 9.5, 14.72], [0.0, 6.78, 14.72], [0.0, 5.43, 16.64], [1.92, 6.78, 16.64], [-5.76, 4.07, 16.64], [1.92, 8.14, 18.56], [0.0, 9.5, 18.56], [0.0, 6.78, 18.56], [0.02, 5.41, 20.48], [1.92, 6.79, 20.52], [1.94, 9.5, 20.44], [1.89, 8.12, 22.42], [0.11, 9.51, 22.36], [-0.14, 6.76, 22.38], [0.08, 5.43, 24.28], [1.95, 6.52, 23.9], [1.07, 8.93, 24.96], [-1.92, 2.71, 7.21], [-3.83, 4.0, 7.04], [3.84, 6.85, 7.03], [3.84, 5.43, 8.89], [5.76, 6.78, 8.99], [-1.92, 4.08, 8.99], [-1.92, 2.71, 10.91], [-3.84, 4.07, 10.87], [3.84, 6.78, 10.87], [3.84, 5.43, 12.8], [-1.92, 1.36, 12.8], [-1.92, 4.07, 12.8], [-1.92, 2.71, 14.72], [-3.84, 4.07, 14.72], [3.84, 6.78, 14.72], [3.84, 5.43, 16.64], [5.76, 6.78, 16.64], [-1.92, 4.07, 16.64], [-1.92, 2.71, 18.56], [-3.84, 4.07, 18.56], [3.84, 6.78, 18.56], [3.81, 5.42, 20.46], [-1.89, 1.38, 20.43], [-1.93, 4.09, 20.53], [-1.94, 2.78, 22.37], [-3.97, 4.08, 22.48], [4.0, 6.77, 22.36], [3.77, 5.3, 24.14], [5.39, 6.51, 25.0], [-1.82, 4.27, 23.99], [-0.47, 5.56, 37.69], [-2.81, 6.16, 37.31], [-1.36, 4.11, 37.37], [-0.69, 3.16, 35.69], [-0.51, 5.61, 35.33], [0.94, 3.57, 35.01], [-2.22, 5.32, 33.63], [-0.76, 3.27, 33.29], [-0.6, 5.75, 32.94], [0.07, 4.8, 31.57], [-2.34, 5.48, 31.25], [-0.88, 3.42, 30.89], [-1.48, 6.98, 29.49], [-0.02, 4.93, 29.2], [-2.4, 5.59, 28.84], [-1.75, 4.64, 27.23], [-1.57, 7.08, 27.13], [-0.1, 4.98, 26.89], [3.37, 2.85, 37.69], [1.02, 3.45, 37.31], [-5.2, 6.83, 37.37], [-4.53, 5.88, 35.69], [3.33, 2.9, 35.33], [-2.9, 6.28, 35.01], [1.62, 2.6, 33.63], [-4.6, 5.98, 33.29], [3.23, 3.04, 32.94], [-3.77, 7.51, 31.57], [1.49, 2.76, 31.24], [-4.71, 6.13, 30.9], [2.37, 4.26, 29.5], [-3.85, 7.66, 29.2], [1.43, 2.87, 28.84], [2.1, 1.91, 27.24], [2.27, 4.33, 27.15], [-3.94, 7.69, 26.82], [-3.03, 3.75, 37.69], [-5.37, 4.36, 37.31], [3.75, 7.73, 37.37], [4.42, 6.78, 35.69], [-3.06, 3.8, 35.33], [-1.62, 1.76, 35.01], [-4.77, 3.51, 33.63], [4.35, 6.88, 33.29], [-3.16, 3.94, 32.94], [-2.49, 2.99, 31.57], [-4.89, 3.65, 31.25], [4.25, 7.03, 30.9], [-4.04, 5.16, 29.51], [-2.6, 3.12, 29.21], [-4.99, 3.74, 28.84], [3.38, 8.25, 27.15], [-4.13, 5.28, 27.3], [-2.68, 3.27, 26.84], [0.81, 1.04, 37.69], [-1.54, 1.64, 37.31], [-0.09, 10.44, 37.37], [0.58, 9.5, 35.69], [0.77, 1.09, 35.33], [-5.46, 4.48, 35.01], [-0.94, 0.79, 33.63], [0.51, 9.6, 33.29], [0.67, 1.23, 32.94], [-6.33, 5.7, 31.57], [-1.05, 0.94, 31.24], [0.41, 9.74, 30.89], [-0.21, 2.45, 29.51], [-6.45, 5.82, 29.2], [-1.14, 1.05, 28.84], [7.22, 5.52, 27.26], [-0.29, 2.58, 27.26], [-6.51, 5.96, 26.85], [2.09, 7.37, 37.69], [-0.26, 7.97, 37.31], [1.19, 5.92, 37.37], [1.86, 4.97, 35.69], [2.05, 7.42, 35.33], [3.49, 5.38, 35.01], [0.34, 7.12, 33.63], [1.79, 5.07, 33.29], [1.95, 7.56, 32.94], [2.63, 6.61, 31.57], [0.22, 7.27, 31.23], [1.69, 5.22, 30.89], [1.08, 8.77, 29.49], [2.54, 6.7, 29.18], [0.15, 7.39, 28.79], [0.83, 6.42, 27.18], [1.01, 8.89, 27.1], [2.49, 6.8, 26.82], [5.92, 4.66, 37.69], [3.58, 5.26, 37.31], [-2.64, 8.63, 37.37], [-1.97, 7.69, 35.69], [5.89, 4.71, 35.33], [-0.34, 8.09, 35.01], [4.18, 4.41, 33.63], [-2.04, 7.79, 33.29], [5.79, 4.85, 32.94], [-1.21, 9.32, 31.57], [4.06, 4.56, 31.23], [-2.15, 7.93, 30.9], [4.91, 6.06, 29.5], [-1.29, 9.42, 29.18], [3.98, 4.68, 28.78], [4.66, 3.71, 27.11], [4.87, 6.24, 27.15], [-1.37, 9.53, 26.85]], "largest_force_eV_per_A": 0.064}, "notes_on_the_results": {"warnings": ["The joined cell has rearranged, moving an atom of F in CaF₂ by 1.2 Å, and another search could end elsewhere."]}, "run_times": ["structure search with the learned potential PET-MAD and D3 (228 atoms): 471 s on 16 vCPUs (AMD EPYC).", "r²SCAN+rVV10 potentials and edges of a bulk crystal in our DFT code (3 atoms): 9 s on 16 vCPUs (Intel Xeon).", "HSE06 band edges of a bulk crystal in our DFT code (3 atoms): 5 s on 16 vCPUs (Intel Xeon).", "r²SCAN+rVV10 relaxation of a slab in our DFT code, 3 runs (108 to 228 atoms): 126 to 733 s each on 16 vCPUs (AMD EPYC).", "r²SCAN+rVV10 single point of a slab in our DFT code (228 atoms): 236 s on 60 vCPUs (AMD EPYC).", "r²SCAN+rVV10 single point of a slab in our DFT code, 2 runs (108 to 120 atoms): 69 to 122 s each on 16 vCPUs (AMD EPYC)."]}